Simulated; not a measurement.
{"series": "Clusters of 5 atoms on Pt(111)", "what_changes": "the metal", "about": "These values are gathered from the members' own records, and the series may have further members that aren't given here. A pair of members is compared in the methods that have both. The methods disagree on it if two put it in opposite orders, each by more than any stated margin, and it's otherwise too close to tell if one is within that margin. Signs are counted likewise. A percentage is null where the mean size is within the margin. Agreement between methods doesn't show that they're right.", "quantities": [{"quantity": "heaped less flat, for the whole cluster (positive if flat is lower), in eV", "methods_and_checks": ["Slab DFT in our DFT code, on the lowest flat and heaped clusters that a search with learned potentials and DFT found. Each semilocal method relaxed those, and any hybrid's or VASP's values are single points. A positive binding is a gain. One that breaks or much stretches a bond of the slab counts as reacted, and is used only where no other was found, or where most clusters react. A cluster is heaped if an atom sits on top of others, or stands over 1.2 Å above one and clearly further from the slab, so an upright one counts. Any other is called flat, and can be tilted, puckered or even three-dimensional. Either may be a saddle. This method missed our own marks against measurements. In r²SCAN+rVV10, dimers' binding on metals had a median error of 47% (0.09 eV; always guessing the measured median gives 34%), too strong in 6 of 14, with the right sign in 10 of 11 changes over 0.1 eV. Lone atoms' binding, nearly all on metals, had a median error of 26% (0.53 eV; always guessing the measured median gives 15%), too strong in 21 of 26, with the right sign in 48 of 62 changes over 0.1 eV. Whether the flat cluster of six is the lower gave the observed wetting in 50 of 59 pairs, and wrongly said 'wets' in 9 and 'does not wet' in 0, while guessing that metals alone are wetted gets 50. No nitride, silica or passivated face was among these. The search can miss a form's lowest cluster, and the slab, its mesh or a sheet's cell can be too small. A search of twice the effort from another seed, on 25 random pairs whose surface mostly stays intact, ended over 0.1 eV lower for 8 of 129 structures and as much higher for 1 (by at most 1.2 eV, or 11% of that one's binding against free atoms). It found 6 forms that the first hadn't, and missed 3. With a denser mesh (and a metal one layer thicker) or a wider sheet, the binding per atom of 12 clusters of four against free atoms moved by at most 0.09 eV (2%). Heaped less flat moved by at most 0.11 eV (10% of its mean size), but for one case whose new search missed the lowest heap, by 2.0 eV."], "members": [{"member": "Ag", "note": "Its own record lists doubts.", "r²SCAN+rVV10": 0.73, "RPBE": 0.43, "PBEsol": 0.67}, {"member": "Al", "note": "Its own record lists doubts.", "r²SCAN+rVV10": 1.81, "RPBE": 1.38, "PBEsol": 1.71}, {"member": "Au", "note": "Its own record lists doubts.", "r²SCAN+rVV10": 0.47, "RPBE": 0.21, "PBEsol": 0.44}, {"member": "Bi", "note": "Its own record lists doubts.", "r²SCAN+rVV10": 2.47, "RPBE": 1.85, "PBEsol": 2.14}, {"member": "Co", "note": "Its own record lists doubts.", "r²SCAN+rVV10": 0.89, "RPBE": 0.54}, {"member": "Cu", "note": "Its own record lists doubts.", "r²SCAN+rVV10": 0.91, "RPBE": 0.61, "PBEsol": 0.85}, {"member": "Fe", "note": "Its own record lists doubts.", "r²SCAN+rVV10": 0.87, "RPBE": 0.6}, {"member": "In", "note": "Its own record lists doubts.", "r²SCAN+rVV10": 1.39, "RPBE": 1.07, "PBEsol": 1.18}, {"member": "Ir", "note": "Its own record lists doubts.", "r²SCAN+rVV10": 0.43, "RPBE": 0.14, "PBEsol": 0.3}, {"member": "Mg", "note": "Its own record lists doubts.", "r²SCAN+rVV10": 1.72, "RPBE": 1.2, "PBEsol": 1.55}, {"member": "Mn", "note": "Its own record lists doubts.", "r²SCAN+rVV10": 1.79, "RPBE": 1.32, "PBEsol": 1.46}, {"member": "Mo", "note": "A reacted structure lies 1.0 eV lower in r²SCAN+rVV10. Its own record lists doubts.", "r²SCAN+rVV10": 0.61, "RPBE": 0.32, "PBEsol": 0.63}, {"member": "Nb", "note": "Its own record lists doubts.", "r²SCAN+rVV10": 1.07, "RPBE": 0.78, "PBEsol": 0.99}, {"member": "Ni", "note": "Its own record lists doubts.", "r²SCAN+rVV10": 0.98, "RPBE": 0.7}, {"member": "Pd", "note": "Its own record lists doubts.", "r²SCAN+rVV10": 0.92, "RPBE": 0.66, "PBEsol": 0.86}, {"member": "Pt", "note": "Its own record lists doubts.", "r²SCAN+rVV10": 0.59, "RPBE": 0.41, "PBEsol": 0.64}, {"member": "Re", "note": "Its own record lists doubts.", "r²SCAN+rVV10": -0.36, "RPBE": -0.59, "PBEsol": -0.43}, {"member": "Rh", "note": "Its own record lists doubts.", "r²SCAN+rVV10": 0.87, "RPBE": 0.51, "PBEsol": 0.72}, {"member": "Ru", "note": "Its own record lists doubts.", "r²SCAN+rVV10": 0.54, "RPBE": 0.11, "PBEsol": 0.24}, {"member": "Sb", "note": "Its own record lists doubts.", "r²SCAN+rVV10": 2.69, "RPBE": 2.14, "PBEsol": 2.34}, {"member": "Sn", "note": "Its own record lists doubts.", "r²SCAN+rVV10": 2.45, "RPBE": 2.07, "PBEsol": 2.2}, {"member": "Ta", "note": "A reacted structure lies 3.6 eV lower in r²SCAN+rVV10. Its own record lists doubts.", "r²SCAN+rVV10": 0.68, "RPBE": 0.38, "PBEsol": 0.78}, {"member": "Ti", "note": "Its own record lists doubts.", "r²SCAN+rVV10": 1.87, "RPBE": 1.57, "PBEsol": 1.91}, {"member": "W", "note": "A reacted structure lies 2.6 eV lower in r²SCAN+rVV10. Its own record lists doubts.", "r²SCAN+rVV10": 0.33, "RPBE": 0.01, "PBEsol": 0.33}], "agreement": {"margin": 0.05, "RPBE against r²SCAN+rVV10": {"on_each_member's_sign": {"agree": 23, "disagree": 0, "too_close_to_tell": 1}, "on_each_pair's_order": {"agree": 255, "disagree": 1, "too_close_to_tell": 20}, "mean_difference": -0.346, "mean_absolute_difference_as_percent_of_the_mean_size": 30.2, "mean_absolute_difference_in_changes_between_members_as_percent_of_their_mean_size": 13.7}, "PBEsol against r²SCAN+rVV10": {"on_each_member's_sign": {"agree": 21, "disagree": 0}, "on_each_pair's_order": {"agree": 192, "disagree": 5, "too_close_to_tell": 13}, "mean_difference": -0.118, "mean_absolute_difference_as_percent_of_the_mean_size": 11.7, "mean_absolute_difference_in_changes_between_members_as_percent_of_their_mean_size": 17.0}}}, {"quantity": "binding per atom, against lone adatoms, in eV", "methods_and_checks": ["Slab DFT in our DFT code, on the lowest flat and heaped clusters that a search with learned potentials and DFT found. Each semilocal method relaxed those, and any hybrid's or VASP's values are single points. A positive binding is a gain. One that breaks or much stretches a bond of the slab counts as reacted, and is used only where no other was found, or where most clusters react. A cluster is heaped if an atom sits on top of others, or stands over 1.2 Å above one and clearly further from the slab, so an upright one counts. Any other is called flat, and can be tilted, puckered or even three-dimensional. Either may be a saddle. This method missed our own marks against measurements. In r²SCAN+rVV10, dimers' binding on metals had a median error of 47% (0.09 eV; always guessing the measured median gives 34%), too strong in 6 of 14, with the right sign in 10 of 11 changes over 0.1 eV. Lone atoms' binding, nearly all on metals, had a median error of 26% (0.53 eV; always guessing the measured median gives 15%), too strong in 21 of 26, with the right sign in 48 of 62 changes over 0.1 eV. Whether the flat cluster of six is the lower gave the observed wetting in 50 of 59 pairs, and wrongly said 'wets' in 9 and 'does not wet' in 0, while guessing that metals alone are wetted gets 50. No nitride, silica or passivated face was among these. The search can miss a form's lowest cluster, and the slab, its mesh or a sheet's cell can be too small. A search of twice the effort from another seed, on 25 random pairs whose surface mostly stays intact, ended over 0.1 eV lower for 8 of 129 structures and as much higher for 1 (by at most 1.2 eV, or 11% of that one's binding against free atoms). It found 6 forms that the first hadn't, and missed 3. With a denser mesh (and a metal one layer thicker) or a wider sheet, the binding per atom of 12 clusters of four against free atoms moved by at most 0.09 eV (2%). Heaped less flat moved by at most 0.11 eV (10% of its mean size), but for one case whose new search missed the lowest heap, by 2.0 eV."], "members": [{"member": "Ag", "note": "Its own record lists doubts.", "r²SCAN+rVV10": 0.14, "RPBE": 0.03, "PBEsol": 0.18}, {"member": "Al", "note": "Its own record lists doubts.", "r²SCAN+rVV10": -0.14, "RPBE": -0.12, "PBEsol": -0.11}, {"member": "Au", "note": "Its own record lists doubts.", "r²SCAN+rVV10": 0.27, "RPBE": 0.11, "PBEsol": 0.3}, {"member": "Bi", "note": "Its own record lists doubts.", "r²SCAN+rVV10": -0.46, "RPBE": -0.47, "PBEsol": -0.42}, {"member": "Co", "note": "Its own record lists doubts.", "r²SCAN+rVV10": 0.25, "RPBE": 0.33}, {"member": "Cu", "note": "Its own record lists doubts.", "r²SCAN+rVV10": 0.23, "RPBE": 0.15, "PBEsol": 0.26}, {"member": "Fe", "note": "Its own record lists doubts.", "r²SCAN+rVV10": -0.03, "RPBE": 0.0}, {"member": "In", "note": "Its own record lists doubts.", "r²SCAN+rVV10": -0.11, "RPBE": -0.17, "PBEsol": -0.12}, {"member": "Ir", "note": "Its own record lists doubts.", "r²SCAN+rVV10": 1.02, "RPBE": 0.88, "PBEsol": 1.2}, {"member": "Mg", "note": "Its own record lists doubts.", "r²SCAN+rVV10": -0.27, "RPBE": -0.24, "PBEsol": -0.26}, {"member": "Mn", "note": "Its own record lists doubts.", "r²SCAN+rVV10": -0.1, "RPBE": -0.08, "PBEsol": 0.0}, {"member": "Mo", "note": "A reacted structure lies 1.0 eV lower in r²SCAN+rVV10. Its own record lists doubts.", "r²SCAN+rVV10": 0.47, "RPBE": 0.38, "PBEsol": 0.61}, {"member": "Nb", "note": "Its own record lists doubts.", "r²SCAN+rVV10": -0.46, "RPBE": -0.47, "PBEsol": -0.31}, {"member": "Ni", "note": "Its own record lists doubts.", "r²SCAN+rVV10": 0.22, "RPBE": 0.25}, {"member": "Pd", "note": "Its own record lists doubts.", "r²SCAN+rVV10": 0.23, "RPBE": 0.14, "PBEsol": 0.3}, {"member": "Pt", "note": "Its own record lists doubts.", "r²SCAN+rVV10": 0.46, "RPBE": 0.34, "PBEsol": 0.58}, {"member": "Re", "note": "Its own record lists doubts.", "r²SCAN+rVV10": 1.18, "RPBE": 1.1, "PBEsol": 1.37}, {"member": "Rh", "note": "Its own record lists doubts.", "r²SCAN+rVV10": 0.7, "RPBE": 0.53, "PBEsol": 0.76}, {"member": "Ru", "note": "Its own record lists doubts.", "r²SCAN+rVV10": 0.51, "RPBE": 0.62, "PBEsol": 0.96}, {"member": "Sb", "note": "Its own record lists doubts.", "r²SCAN+rVV10": -0.48, "RPBE": -0.47, "PBEsol": -0.43}, {"member": "Sn", "note": "Its own record lists doubts.", "r²SCAN+rVV10": -0.29, "RPBE": -0.31, "PBEsol": -0.27}, {"member": "Ta", "note": "A reacted structure lies 3.6 eV lower in r²SCAN+rVV10. Its own record lists doubts.", "r²SCAN+rVV10": -0.48, "RPBE": -0.5, "PBEsol": -0.35}, {"member": "Ti", "note": "Its own record lists doubts.", "r²SCAN+rVV10": -0.87, "RPBE": -0.83, "PBEsol": -0.81}, {"member": "W", "note": "A reacted structure lies 2.6 eV lower in r²SCAN+rVV10. Its own record lists doubts.", "r²SCAN+rVV10": 0.43, "RPBE": 0.32, "PBEsol": 0.54}], "agreement": {"margin": 0.04, "RPBE against r²SCAN+rVV10": {"on_each_member's_sign": {"agree": 22, "disagree": 0, "too_close_to_tell": 2}, "on_each_pair's_order": {"agree": 248, "disagree": 2, "too_close_to_tell": 26}, "mean_difference": -0.0375, "mean_absolute_difference_as_percent_of_the_mean_size": 16.7, "mean_absolute_difference_in_changes_between_members_as_percent_of_their_mean_size": 15.7}, "PBEsol against r²SCAN+rVV10": {"on_each_member's_sign": {"agree": 20, "disagree": 0, "too_close_to_tell": 1}, "on_each_pair's_order": {"agree": 191, "disagree": 1, "too_close_to_tell": 18}, "mean_difference": 0.0952, "mean_absolute_difference_as_percent_of_the_mean_size": 21.7, "mean_absolute_difference_in_changes_between_members_as_percent_of_their_mean_size": 15.7}}}, {"quantity": "energy per atom over the bulk metal, in eV", "methods_and_checks": ["Slab DFT in our DFT code, on the lowest flat and heaped clusters that a search with learned potentials and DFT found. Each semilocal method relaxed those, and any hybrid's or VASP's values are single points. A positive binding is a gain. One that breaks or much stretches a bond of the slab counts as reacted, and is used only where no other was found, or where most clusters react. A cluster is heaped if an atom sits on top of others, or stands over 1.2 Å above one and clearly further from the slab, so an upright one counts. Any other is called flat, and can be tilted, puckered or even three-dimensional. Either may be a saddle. This method missed our own marks against measurements. In r²SCAN+rVV10, dimers' binding on metals had a median error of 47% (0.09 eV; always guessing the measured median gives 34%), too strong in 6 of 14, with the right sign in 10 of 11 changes over 0.1 eV. Lone atoms' binding, nearly all on metals, had a median error of 26% (0.53 eV; always guessing the measured median gives 15%), too strong in 21 of 26, with the right sign in 48 of 62 changes over 0.1 eV. Whether the flat cluster of six is the lower gave the observed wetting in 50 of 59 pairs, and wrongly said 'wets' in 9 and 'does not wet' in 0, while guessing that metals alone are wetted gets 50. No nitride, silica or passivated face was among these. The search can miss a form's lowest cluster, and the slab, its mesh or a sheet's cell can be too small. A search of twice the effort from another seed, on 25 random pairs whose surface mostly stays intact, ended over 0.1 eV lower for 8 of 129 structures and as much higher for 1 (by at most 1.2 eV, or 11% of that one's binding against free atoms). It found 6 forms that the first hadn't, and missed 3. With a denser mesh (and a metal one layer thicker) or a wider sheet, the binding per atom of 12 clusters of four against free atoms moved by at most 0.09 eV (2%). Heaped less flat moved by at most 0.11 eV (10% of its mean size), but for one case whose new search missed the lowest heap, by 2.0 eV."], "members": [{"member": "Ag", "note": "Its own record lists doubts.", "r²SCAN+rVV10": -0.03, "RPBE": -0.12, "PBEsol": 0.02}, {"member": "Al", "note": "Its own record lists doubts.", "r²SCAN+rVV10": -1.4, "RPBE": -1.15, "PBEsol": -1.26}, {"member": "Au", "note": "Its own record lists doubts.", "r²SCAN+rVV10": 0.19, "RPBE": 0.03, "PBEsol": 0.21}, {"member": "Co", "note": "Its own record lists doubts.", "r²SCAN+rVV10": 0.49, "RPBE": 0.6}, {"member": "Cu", "note": "Its own record lists doubts.", "r²SCAN+rVV10": 0.18, "RPBE": 0.1, "PBEsol": 0.22}, {"member": "Fe", "note": "Its own record lists doubts.", "r²SCAN+rVV10": 0.23, "RPBE": 0.38}, {"member": "Ir", "note": "Its own record lists doubts.", "r²SCAN+rVV10": 1.52, "RPBE": 1.34, "PBEsol": 1.6}, {"member": "Mg", "note": "Its own record lists doubts.", "r²SCAN+rVV10": -1.42, "RPBE": -1.09, "PBEsol": -1.28}, {"member": "Mo", "note": "A reacted structure lies 1.0 eV lower in r²SCAN+rVV10. Its own record lists doubts.", "r²SCAN+rVV10": 1.02, "RPBE": 0.96, "PBEsol": 1.07}, {"member": "Nb", "note": "Its own record lists doubts.", "r²SCAN+rVV10": 0.22, "RPBE": 0.33, "PBEsol": 0.38}, {"member": "Ni", "note": "Its own record lists doubts.", "r²SCAN+rVV10": 0.45, "RPBE": 0.49}, {"member": "Pd", "note": "Its own record lists doubts.", "r²SCAN+rVV10": 0.43, "RPBE": 0.28, "PBEsol": 0.48}, {"member": "Pt", "note": "Its own record lists doubts.", "r²SCAN+rVV10": 0.8, "RPBE": 0.61, "PBEsol": 0.84}, {"member": "Re", "note": "Its own record lists doubts.", "r²SCAN+rVV10": 1.57, "RPBE": 1.42, "PBEsol": 1.63}, {"member": "Rh", "note": "Its own record lists doubts.", "r²SCAN+rVV10": 0.93, "RPBE": 0.86, "PBEsol": 1.12}, {"member": "Ru", "note": "Its own record lists doubts.", "r²SCAN+rVV10": 1.34, "RPBE": 1.29, "PBEsol": 1.54}, {"member": "Ta", "note": "A reacted structure lies 3.6 eV lower in r²SCAN+rVV10. Its own record lists doubts.", "r²SCAN+rVV10": 0.47, "RPBE": 0.52, "PBEsol": 0.56}, {"member": "Ti", "note": "Its own record lists doubts.", "r²SCAN+rVV10": -0.91, "RPBE": -0.68, "PBEsol": -0.72}, {"member": "W", "note": "A reacted structure lies 2.6 eV lower in r²SCAN+rVV10. Its own record lists doubts.", "r²SCAN+rVV10": 1.55, "RPBE": 1.44, "PBEsol": 1.54}], "agreement": {"margin": 0.04, "RPBE against r²SCAN+rVV10": {"on_each_member's_sign": {"agree": 17, "disagree": 0, "too_close_to_tell": 2}, "on_each_pair's_order": {"agree": 155, "disagree": 2, "too_close_to_tell": 14}, "mean_difference": -0.00105, "mean_absolute_difference_as_percent_of_the_mean_size": 16.9, "mean_absolute_difference_in_changes_between_members_as_percent_of_their_mean_size": 18.2}, "PBEsol against r²SCAN+rVV10": {"on_each_member's_sign": {"agree": 15, "disagree": 0, "too_close_to_tell": 1}, "on_each_pair's_order": {"agree": 110, "disagree": 1, "too_close_to_tell": 9}, "mean_difference": 0.0931, "mean_absolute_difference_as_percent_of_the_mean_size": 10.8, "mean_absolute_difference_in_changes_between_members_as_percent_of_their_mean_size": 7.0}}}]}